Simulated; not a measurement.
{"series": "Adsorption of the methylaluminium chlorides on bare bixbyite In₂O₃(111)", "what_changes": "the number of Cl", "about": "These values are gathered from the members' own records, and the series may have further members that aren't given here. A pair of members is compared in the methods that have both. The methods disagree on it if two put it in opposite orders, each by more than any stated margin, and it's otherwise too close to tell if one is within that margin. Signs are counted likewise. A percentage is null where the mean size is within the margin. Agreement between methods doesn't show that they're right.", "quantities": [{"quantity": "adsorption energy, in eV", "methods_and_checks": ["Plane-wave PAW DFT, with one adsorbate in a periodic slab's cell. A learned potential proposed the poses, r²SCAN+rVV10 relaxed the best, and the other functionals took its lowest structure, which they relaxed again on metals and left as it was elsewhere, so another form may be lower in them. Each value is for the lowest structure found in which the adsorbate stays whole, counted from the clean slab and the free adsorbate, and is negative for binding. A member that reacted in every start, or in effect in its lowest structure, is missing. Reactions weren't searched for and no barrier was calculated, so a member with no remark on a lower product may be only metastable too. Members can also differ in their cell, as each one's coverage shows, and unlike surfaces in their slab's thickness and in how fully they're ended."], "members": [{"member": "AlMe3", "note": "0.6 per nm²; Al bonded to the surface's O at 1.79 Å; counted from the monomer, though its vapour can be largely dimers; the search also met a lower product of a reaction, at -4.35 eV in r²SCAN+rVV10; that product may have a partly filled band, so its energy may depend more than usual on the coverage; its class is unchecked against measurements; its own record has a doubt", "r²SCAN+rVV10": -2.45, "rev-vdW-DF2": -2.03, "RPBE-D3": -1.88, "HSE06-D3": -2.53, "ωB97M-V": -2.5}, {"member": "AlMe2Cl", "note": "0.6 per nm²; Al bonded to the surface's O at 1.80 Å; counted from the monomer, though its vapour can be largely dimers; its class is unchecked against measurements; its own record has a doubt", "r²SCAN+rVV10": -3.1, "rev-vdW-DF2": -2.68, "RPBE-D3": -2.5, "HSE06-D3": -3.19, "ωB97M-V": -3.18}, {"member": "AlCl3", "note": "0.6 per nm²; Al bonded to the surface's O at 1.76 Å; counted from the monomer, though its vapour can be largely dimers; its class is unchecked against measurements", "r²SCAN+rVV10": -3.35, "rev-vdW-DF2": -2.88, "RPBE-D3": -2.74, "HSE06-D3": -3.51, "ωB97M-V": -3.45}], "agreement": {"margin": 0.05, "all methods": {"on_each_member's_sign": {"agree": 3, "disagree": 0}, "on_each_pair's_order": {"agree": 3, "disagree": 0}}, "rev-vdW-DF2 against r²SCAN+rVV10": {"on_each_member's_sign": {"agree": 3, "disagree": 0}, "on_each_pair's_order": {"agree": 3, "disagree": 0}, "mean_difference": 0.437, "mean_absolute_difference_as_percent_of_the_mean_size": 14.7, "mean_absolute_difference_in_changes_between_members_as_percent_of_their_mean_size": 5.6}, "RPBE-D3 against r²SCAN+rVV10": {"on_each_member's_sign": {"agree": 3, "disagree": 0}, "on_each_pair's_order": {"agree": 3, "disagree": 0}, "mean_difference": 0.593, "mean_absolute_difference_as_percent_of_the_mean_size": 20.0, "mean_absolute_difference_in_changes_between_members_as_percent_of_their_mean_size": 4.4}, "HSE06-D3 against r²SCAN+rVV10": {"on_each_member's_sign": {"agree": 3, "disagree": 0}, "on_each_pair's_order": {"agree": 3, "disagree": 0}, "mean_difference": -0.11, "mean_absolute_difference_as_percent_of_the_mean_size": 3.7, "mean_absolute_difference_in_changes_between_members_as_percent_of_their_mean_size": 8.9}, "ωB97M-V against r²SCAN+rVV10": {"on_each_member's_sign": {"agree": 3, "disagree": 0}, "on_each_pair's_order": {"agree": 3, "disagree": 0}, "mean_difference": -0.0767, "mean_absolute_difference_as_percent_of_the_mean_size": 2.6, "mean_absolute_difference_in_changes_between_members_as_percent_of_their_mean_size": 5.6}}}]}